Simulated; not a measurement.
{"what": "One H atom of 25 eV hits bare amorphous InGaZnO₄, along the normal, as an ion from a plasma would", "aimed_at": "a point 0.1 Å from the highest In atom", "series": "Other records change one of the energy, the projectile, the angle, the aim and the surface.", "method": "Born–Oppenheimer dynamics on r²SCAN forces from plane-wave PAW DFT in VASP, at a cutoff of 400 eV, with the PAW files O_GW_new, Zn_GW, In_d_GW, Ga_d_GW and H_GW, the Γ point, Gaussian smearing of 0.08 eV and no dipole correction. Our script moved the atoms by velocity Verlet, with a varying time step. The slab was relaxed in r²SCAN, to forces of 0.04 eV/Å, and starts at rest, with no thermal or zero-point motion. The H arrives as a neutral atom with 25 eV far from the surface, and stands for an ion that has been neutralised on its way in. It starts spin-polarised, and the total spin is free to change. The atoms at the slab's back are on weak springs, with friction and a mass of at least 16 daltons, so that they take up the shock as a deep solid would. Atoms over 6.1 Å to the side of the first contact have a weaker friction, which takes up what would have spread sideways, unless the projectile has touched them or they're off their sites. Spin-polarised states are tried as atoms come loose. They're also tried every 70 steps while a bond is broken. If a trial's state is lower, and the atom or group that gains the moment is loose, that gets the difference back as motion, having been pulled back by too high a state. Otherwise the difference is lost. Whatever comes clear of the slab is taken out of the cell, and its energy is corrected for the rest of its way by calculating it and the slab apart. The run ends 60 fs after the last atom had 1 eV or was on its way out, or at a limit of time or steps. It goes on for up to 510 fs after the hardest collision while a halogen, or a projectile heavier than He, is driven in and most of the energy is potential, since it may then rebound. If a bond has changed, an atom other than H is over 2 Å from its place, or the slab has gained or lost an atom, it's then relaxed with its back held, which is a sudden quench.", "surface": "The slab was cut from a glass that the learned potential PET-MAD-S 1.6 quenched from the melt, and that r²SCAN+rVV10 relaxed to zero stress. Its lower part is held, and carries three split water molecules. That potential placed the water, and annealed the slab, and r²SCAN+rVV10 then chose among several forms. This is one patch of 1.2 nm² of one glass, whose sites differ from each other and from other patches'. For this impact it was repeated sideways, to 2 times the area. The cell is Ga₂₄In₂₄Zn₂₄O₁₀₂H₁₂, over 233 Å², and 11.4 Å thick. Here only 40 atoms count as its back, and the rest are free.", "known_errors": "This is one trajectory, and no yield or mean. The first collision changes smoothly with the aim and the energy, but what leaves and what damage stays can change wholly with a shift of a few tenths of an Å, as a real surface's vibrations would bring. The surface is undamaged, where one under a plasma is soon disordered. The electrons stay in their ground state, so an ion's neutralisation energy and any heating of the electrons are left out. Along the part of its path that lies no more than 1 Å outside the slab, Lindhard and Scharff's formula puts the projectile's loss to them at 0.7 eV (3% of its energy), which is only a rough guide for so slow an atom. The usual cells' sizes and frictions were tested with the learned potential NEP89 and a ZBL repulsion, on 780 impacts of Ar at 25 to 75 eV on 13 surfaces, against cells of about 800 to 1,500 atoms, which for the amorphous ones were wider but no deeper. The projectile's fate was the same in 97%, and the energy that it kept differed by a mean 0.4% of the impact's. Where either cell lost an atom off its top, both lost as many in about 70%. The counts of broken bonds differed by 28% of their mean. This sort of impact hasn't been checked against measurements.", "depths": "Depths count down from the host's top, which is the highest atom of its own elements in the slab at rest, outside any loose molecule, and are negative above that. Bonds are judged by distance.", "first_atoms_near_the_line_of_flight_in_r²SCAN": [{"atom": "O", "depth_Å": 0.0, "off_the_line_by_Å": 1.69, "bonded_to": "1 Ga and 1 In", "its_shortest_bond_Å": 1.78, "Bader_charge_e": -1.15}, {"atom": "In", "depth_Å": 1.18, "off_the_line_by_Å": 0.1, "bonded_to": "4 O", "its_shortest_bond_Å": 1.98, "Bader_charge_e": 1.8}, {"atom": "O", "depth_Å": 0.99, "off_the_line_by_Å": 1.87, "bonded_to": "1 Ga and 1 In", "its_shortest_bond_Å": 1.78, "Bader_charge_e": -1.18}, {"atom": "O", "depth_Å": 2.4, "off_the_line_by_Å": 1.75, "bonded_to": "2 In and 1 Zn", "its_shortest_bond_Å": 1.85, "Bader_charge_e": -1.24}], "outcome_in_r²SCAN": "The H is reflected, and keeps 24.13 eV (96.5% of its energy). Nothing else leaves within 70 fs. No bond is left broken or new.", "the_trajectory_in_r²SCAN": {"fs": 70, "steps": 96, "the_projectile's_greatest_depth_Å": 0.37, "its_closest_approaches_Å": {"Ga": 3.01, "In": 0.82, "O": 1.7}, "what_came_clear": [{"what": "H", "through": "the top", "clear_after_fs": 9, "kinetic_energy_far_away_eV": 24.13, "degrees_from_the_normal": 18, "turned_by_degrees": 162, "cost_of_the_rest_of_its_way_when_taken_out_eV": 0.03}], "greatest_kinetic_energy_of_one_of_the_slab's_atoms_eV": {"O": {"in_the_trajectory": 0.14, "from_a_head-on_collision_of_two_free_atoms": 5.58}, "In": {"in_the_trajectory": 0.84, "from_a_head-on_collision_of_two_free_atoms": 0.86}, "Ga": {"in_the_trajectory": 0.02, "from_a_head-on_collision_of_two_free_atoms": 1.4}, "Zn": {"in_the_trajectory": 0.02, "from_a_head-on_collision_of_two_free_atoms": 1.5}}, "where_the_energy_is_at_the_end_eV": {"the_motion_of_all_that_left": 24.13, "the_motion_of_all_that_stayed": 0.35, "potential_energy": 0.52, "taken_up_by_friction": 0.0, "lost_in_changes_of_electronic_state": 0.0, "lost_by_the_total's_error": -0.01}, "some_steps": {"columns": ["fs", "the projectile's depth, Å", "its kinetic energy, eV", "its nearest atom, Å", "the slab's kinetic energy, eV", "the potential energy, eV"], "rows": [[0.1, -2.31, 25.04, "O 2.86", 0.0, -0.04], [1.0, -1.68, 25.08, "O 2.39", 0.0, -0.09], [1.9, -1.05, 25.12, "O 1.99", 0.0, -0.13], [2.9, -0.42, 24.42, "In 1.60", 0.0, 0.55], [3.8, 0.2, 13.09, "In 0.98", 0.02, 11.8], [4.4, 0.37, 0.38, "In 0.82", 0.21, 24.65], [5.4, -0.03, 20.63, "In 1.25", 0.8, 3.57], [6.4, -0.63, 24.13, "In 1.89", 0.87, 0.03], [7.3, -1.23, 24.24, "O 2.48", 0.87, -0.09], [8.2, -1.83, 24.19, "O 2.95", 0.85, -0.03], [49.1, null, null, null, 0.43, 0.44]]}}, "the_hardest_collision": {"about": "The step with the greatest force on the projectile, before anything had left. Its potential energy counts from the slab at rest and the projectile far away, and is a single point in each method on r²SCAN's structures.", "fs": 4.4, "depth_Å": 0.37, "nearest_atom": "In", "distance_Å": 0.82, "r²SCAN_force_eV_per_Å": 114.9, "the_projectile's_kinetic_energy_eV": 0.38, "potential_energy_eV": {"r²SCAN": 24.65, "r²SCAN+rVV10": 24.61, "PBEsol": 24.16, "RPBE": 24.79}, "the_methods'_spread": "0.63 eV, which is 3% of the impact's energy"}, "starting_structure": {"about": "36 atoms at and beneath the first contact, relaxed in r²SCAN. All places are in Cartesian Å, with x and y from the aim, and z from the host's top. The line of flight crosses x = y = 0 at z = -1.18.", "cell": [[-10.511, 10.751, 0.0], [-11.147, -10.751, 0.0], [0.0, 0.0, 25.4]], "r²SCAN_gap_on_these_k-points_eV": 2.0, "atoms": ["O -1.50 0.78 0.00", "O -2.44 3.76 -0.95", "O 1.87 0.12 -0.99", "In -0.09 -0.03 -1.18", "Ga -2.11 1.94 -1.21", "Ga -4.30 3.71 -1.34", "O -4.01 1.84 -1.58", "Zn -1.23 4.95 -1.62", "O 0.15 -5.13 -1.79", "O 0.47 5.62 -1.79", "O -3.46 -1.15 -2.03", "Zn -3.85 -2.99 -2.03", "O -0.68 -1.61 -2.40", "Ga -4.58 0.28 -2.41", "Zn -0.43 -3.44 -2.44", "O 4.51 -0.21 -2.57", "Ga 2.65 0.15 -2.59", "O -0.84 1.59 -2.60", "O -2.51 -4.27 -2.61", "O 2.31 -1.43 -3.59", "In 4.35 -1.93 -3.80", "In -2.19 -1.06 -3.81", "O 2.20 1.46 -3.82", "O -3.83 0.30 -4.15", "O 0.50 -3.59 -4.20", "In 0.30 2.25 -4.23", "O 1.17 4.19 -4.57", "Ga 0.88 -1.83 -4.69", "O -2.85 -2.80 -4.96", "Ga -4.17 1.89 -5.02", "O -0.53 -0.60 -5.02", "Zn 3.63 1.45 -5.13", "O -2.43 2.41 -5.27", "O 0.16 2.05 -6.28", "O 1.62 -2.13 -6.38", "In -1.46 0.74 -6.59"]}, "run_times": ["r²SCAN relaxation in VASP, 2 runs (186 atoms): 4,363 to 9,011 s each on 32 vCPUs (AMD EPYC).", "single points of a free atom or molecule in VASP, in several spin states (r²SCAN) (1 atoms): 30 s on 16 vCPUs (AMD EPYC).", "a leg of a r²SCAN trajectory in VASP, 7 runs (187 atoms): 5,069 to 10,154 s each on 32 vCPUs (AMD EPYC, Intel Xeon).", "single points in VASP (r²SCAN, r²SCAN+rVV10, PBEsol, RPBE), 2 runs (186 to 187 atoms): 1,738 to 3,130 s each on 32 vCPUs (AMD EPYC).", "single points of a free atom or molecule in VASP, in several spin states (r²SCAN, r²SCAN+rVV10, PBEsol, RPBE) (1 atoms): 65 s on 16 vCPUs (AMD EPYC).", "r²SCAN single point in VASP, with Bader's charges by critic2 (186 atoms): 1,355 s on 32 vCPUs (AMD EPYC)."]}